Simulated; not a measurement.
{"reaction": "RhCl(PF3)2 + SiH4 → Rh(SiH3)(PF3)2 + HCl", "what": "Silylation in the gas: the SiH3 of SiH4 takes the place of Cl on Rh, and that leaves with its H.", "about": "One reaction of two uncharged molecules in the gas. The first is a precursor for atomic layer or chemical vapour deposition, a fragment of one or the product of its earlier exchanges, and the other a co-reactant, etchant, by-product or radical that it may meet. Such reactions run where doses overlap, and are only analogues of those on a surface. The reaction was listed by rule, so the same pair may react faster in another way, and its molecules may never have been made. Each is taken as a monomer, though some, such as BH3 and many of Al's, dimerise. Formulas show which atoms are joined, and no multiple bonds.", "method": {"program": "PySCF 2.15.1, in Gaussian basis sets with density fitting. Elements beyond Kr have scalar-relativistic core potentials, and lighter ones no relativity.", "search": "The learned potential OrbMol-v2 searched each molecule's shapes, conformers and spins. It sought the path from random guesses with the bonds half made, and by drawing the free molecules together, and followed each saddle down on both sides. Isomers of one complex are taken to interconvert freely.", "structures": "The lowest few forms of each molecule and the lowest path's saddles were relaxed in ωB97X-D3(BJ), in def2-TZVP with def2-SVP on C and H. So were that path's intermediates, and the reactants' complex and the deepest one where the potential binds them by over 34 kJ/mol, in one whole spin. That functional also gave the harmonic vibrations (by finite differences), the dipoles, the Mayer bond orders and the Hirshfeld charges, whose free atoms are spherical, spin-restricted Hartree–Fock ones.", "energies": "Single points on those structures in def2-TZVPD, with no counterpoise correction. ωB97M-V is the main method, and each molecule has the spin that is lowest in it. Open shells are unrestricted, and so is a singlet saddle, pair's complex or molecule with a partly filled d shell, where ωB97X-D3(BJ) finds that lower. Those states were tested for stability only in that functional, from which the others start. The d⁰ molecules of Cr, Ru and Os were tested too, unless a doubt says otherwise, but are taken as open shells only where all four functionals prefer that by 8 kJ/mol or more, since exact exchange favours it. Other singlet molecules are restricted and untested. r²SCAN has no exact exchange, and usually puts barriers too low. Spin–orbit coupling is left out, but for the levels of free O, OH and halogen atoms, which are from separate first-order PBE0 runs in our DFT code.", "CCSD(T)": "On restricted Hartree–Fock orbitals with a frozen core, in def2-TZVPP, plus MP2's change on going to def2-QZVPP. It isn't extrapolated to a complete basis. Transition metals' outer s and p shells, and the d shells of Ga to Br and In to I, are correlated in these valence bases with no counterpoise correction, which overbinds their saddles and complexes (by up to 26 kJ/mol, or 39%, in a few tests in MP2).", "thermal_terms": "Ideal gases at 1 bar, of rigid rotors with unscaled harmonic vibrations, each in one conformer. The entropy of modes under about 100 cm⁻¹ is damped by Grimme's formula. All the methods share these terms.", "rates": "Transition-state theory from the free reactants over each saddle, with Eckart's tunnelling. That is in series with their meeting, as hard spheres 5 Å across, and with the products' parting, by detailed balance with such a meeting (or for a single product, with its falling apart at kT/h). They're forward rates, in the limit of high pressure, with any complex in a steady state. An error of 10 kJ/mol changes one eightfold at 300 °C. The shared entropies' error can be tenfold too, and isn't in the spread."}, "known_errors": ["Against measurements on small molecules, ωB97M-V missed three of our five marks. Its reaction enthalpies are off by 7 kJ/mol on average (8%) in 27 cases with no transition metal, which passed, and by 20 (24%) in 14 with one, which missed. Its 16 rates of abstraction are off threefold on average, which passed. Its 12 other rates are off twentyfold, and their changes between like cases by 106%, which missed. The worst are its only two of transition metals: Ti(NMe2)4 with NH3 is ten million times too slow, for no known reason, and Fe(CO)4 with H2, which changes spin, 20,000 times too fast. Its 20 activation energies are off by 7 kJ/mol (42%), which missed. In that order CCSD(T), which lacks that Ti case, is off by 6%, 16%, elevenfold, eightfold and 21%. Four more cases have no calculated rate. Nearly all the rates are of silanes and germanes, and none is of Mo, W, Ru, Rh or Ir, nor of an exchange between centres, a silylation, an addition to an oxo or a transfer of O.", "In 47 random cases with a rate, most of them small, a separate search from other random starts gave one over ten times higher in 1 (2%), by 300,000 times, and over ten times lower in 2.", "DFT refines only the potential's lowest saddle for a stage, unless that fails. "], "molecules": {"RhCl(PF3)2": {"spin": "singlet", "reacting_bonds": ["Rh–Cl 2.26 Å, order 0.86"], "charges_e": ["Rh +0.13"], "dipole_D": 2.99, "symmetry_number": 1}, "SiH4": {"spin": "singlet", "reacting_bonds": ["H–Si 1.48 Å, order 0.96"], "dipole_D": 0.0, "symmetry_number": 12}, "Rh(SiH3)(PF3)2": {"spin": "singlet", "reacting_bonds": ["Rh–Si 2.27 Å, order 1.05"], "charges_e": ["Rh +0.04"], "dipole_D": 1.76, "symmetry_number": 1}, "HCl": {"spin": "singlet", "reacting_bonds": ["H–Cl 1.28 Å, order 0.99"], "dipole_D": 1.26, "symmetry_number": 1}}, "reaction_enthalpy_at_298_K_kJ_mol": {"ωB97M-V": 39.5, "PW6B95-D3(BJ)": 36.2, "PBE0-D3(BJ)": 35.0, "r²SCAN-D4": 47.7, "CCSD(T)": 47.5, "range": "12.7 kJ/mol, 31% of their mean size", "signs": "agree"}, "of_which_zero_point_kJ_mol": -2.8, "reaction_entropy_at_298_K_J_mol_K": 5.8, "ωB97M-V_reaction_free_energy_at_1_bar_kJ_mol": {"100 °C": 37.2, "200 °C": 36.1, "300 °C": 34.9, "400 °C": 33.5}, "paths": [{"whole_spin": "singlet", "tries": 152, "path": "The lowest found. A lower one may exist.", "stages": [{"saddle_between": "the reactants' complex and the products' complex, by descents on the potential, whose saddle is like this one", "imaginary_mode_cm-1": "492i", "enthalpy_over_the_free_reactants_at_298_K_kJ_mol": {"ωB97M-V": 9.9, "PW6B95-D3(BJ)": 7.3, "PBE0-D3(BJ)": -6.5, "r²SCAN-D4": -1.7, "range": "16.4 kJ/mol, of values near zero", "signs": "differ"}, "of_which_zero_point_kJ_mol": -3.2, "entropy_at_298_K_J_mol_K": -143.1, "parting": ["Rh–Cl 2.43 Å, order 0.54", "H–Si 2.01 Å, order 0.21"], "forming": ["Rh–Si 2.45 Å, order 0.71", "H–Cl 1.48 Å, order 0.53"], "other_bonds_between_the_two": ["Rh–H 1.79 Å, order 0.22", "P–Si 2.98 Å, order 0.18"], "charge_on_the_first_reactants_atoms_e": 0.02, "structure_Å": "Rh 0.00 0.00 0.00; Cl 2.08 1.12 0.55; F -2.96 0.39 -1.06; P -1.86 -0.67 -0.73; F -1.97 -1.53 -2.03; F -2.73 -1.59 0.19; F -1.60 -0.43 2.84; P -0.34 -0.85 2.03; F 0.74 -0.59 3.12; F -0.47 -2.40 2.18; Si 0.27 0.63 -2.35; H 0.79 -0.58 -3.04; H -1.01 1.04 -2.99; H 1.24 1.74 -2.62; H 1.23 1.12 -0.66"}], "lowest_complexes_found": [{"what": "the reactants' complex", "enthalpy_over_the_free_reactants_at_298_K_kJ_mol": {"ωB97M-V": -77.7, "PW6B95-D3(BJ)": -75.1, "PBE0-D3(BJ)": -83.9, "r²SCAN-D4": -83.5, "range": "8.8 kJ/mol, 11% of their mean size", "signs": "agree"}, "entropy_at_298_K_J_mol_K": -138.5, "parting": ["Rh–Cl 2.31 Å, order 0.80", "H–Si 1.79 Å, order 0.37"], "forming": ["Rh–Si 2.36 Å, order 0.76", "H–Cl 2.81 Å, order 0.00"], "other_bonds_between_the_two": ["Rh–H 1.63 Å, order 0.57"], "charge_on_the_first_reactants_atoms_e": 0.03}]}], "rates": {"°C": [100, 200, 300, 400], "log10_rate_constant_cm3_per_molecule_and_s": {"ωB97M-V": [-15.4, -14.8, -14.4, -14.1], "PW6B95-D3(BJ)": [-15.0, -14.5, -14.2, -13.9], "PBE0-D3(BJ)": [-14.0, -13.2, -13.0, -12.9], "r²SCAN-D4": [-15.8, -14.3, -13.6, -13.3], "range": [1.8, 1.6, 1.4, 1.2]}, "ωB97M-V_log10_chance_per_collision": [-6.0, -5.5, -5.1, -4.8], "ωB97M-V_limited_at_300_°C_by": "a saddle", "ωB97M-V_tunnelling_factor_at_the_highest_saddle": [1.0, 1.0, 1.0, 1.0]}, "run_times": ["search over shapes, conformers and spins, with the learned potential OrbMol-v2, 4 runs (2 to 13 atoms): 10 to 31 s each on 4 vCPUs (AMD EPYC, Intel Xeon).", "ωB97X-D3(BJ) relaxations and vibrations, and single points in four functionals, in PySCF, 2 runs (10 to 13 atoms): 1,592 to 1,721 s each on 16 vCPUs (AMD EPYC).", "ωB97X-D3(BJ) relaxations and vibrations, and single points in four functionals, in PySCF, 2 runs (2 to 5 atoms): 8 to 24 s each on 4 vCPUs (AMD EPYC).", "search for a reaction's path, with the learned potential OrbMol-v2, 2 runs (15 atoms): 363 to 592 s each on 16 vCPUs (AMD EPYC).", "ωB97X-D3(BJ) saddle search and vibrations, and single points in four functionals, in PySCF (15 atoms): 1,222 s on 16 vCPUs (AMD EPYC).", "ωB97X-D3(BJ) relaxation of a complex, its vibrations, and single points in four functionals, in PySCF (15 atoms): 4,329 s on 16 vCPUs (AMD EPYC).", "CCSD(T) in a triple-zeta basis, and MP2 in that and a quadruple-zeta one, in PySCF, 2 runs (10 to 13 atoms): 4,893 to 6,616 s each on 32 vCPUs (AMD EPYC, Intel Xeon).", "CCSD(T) in a triple-zeta basis, and MP2 in that and a quadruple-zeta one, in PySCF, 2 runs (2 to 5 atoms): 4 to 38 s each on 4 vCPUs (AMD EPYC)."]}